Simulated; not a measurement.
{"property": "segregation of a dopant, solute or vacancy to a planar fault", "host": "Ta", "host_structure": "bcc", "fault": "coherent twin boundary on (1 1 2)", "guest": "Ni on a site of Ta", "series": ["Guests on sites of Ta at the coherent twin boundary on (1 1 2) in bcc Ta"], "definition": "A segregation energy is that of the cell with the guest at a site, less that with it at the reference, 8.8 Å from the fault's middle. A negative one means that the fault binds the guest. The crystal is mirrored across the boundary. As the clean fault relaxed, its two sides moved 0.5 Å sideways from the ideal structure's.", "method": "r²SCAN, with plane waves and PAW, in a fixed periodic cell of 156 sites, in which the faults lie 18 Å apart and the guest 9.3 Å from its images. The learned potential PET-MAD, which knows no charge, relaxed 15 starts, with the guest or its neighbours pushed off each site. r²SCAN relaxed every atom, from each ideal site, keeping each start's symmetry, with each grain's centre held sideways. The plane waves faded out smoothly about a cutoff of 480 eV, with Gaussian smearing of 0.2 eV, and energies are taken to zero width. It was relaxed on 4×4×1 k-points, and its energy is on 7×6×2 (generalised). The DFT code's search for lower electronic states ran on each final structure, on the coarser mesh, and included magnetic ones. PBEsol and RPBE repeated the main sites as single points on r²SCAN's structures, at 360 and 360 eV. The structures were scaled by 0.993 for PBEsol and 1.010 for RPBE, which brings the pure host to that functional's own volume. There is no spin–orbit coupling, and no vibration or temperature. Neighbours are listed out to 3.49 Å, or to 1.22 times the nearest one's distance if that is more.", "known_errors": "These segregation energies haven't been checked against measurements. Wider or longer cells, or denser k-meshes, moved the energies of ten substitutional solutes in nonmagnetic elemental metals by 0.005 eV (5%) on average, and at most by 0.02. Larger cells weren't tried in compounds. A search with three times the starts and no symmetry changed one of 13 cases drawn at random, none of them an interstitial, by over 0.01 eV. That was Ni in TiN, by 0.06, which can leave its site in several directions. A metal's expansion is an estimate, corrected by the finer mesh's stress and a guessed stiffness, and can differ by 0.05 Å from its relaxed structure's.", "segregation_energy_on_the_site_nearest_the_fault's_middle_eV": {"r2SCAN": 0.009, "PBEsol": -0.032, "RPBE": 0.005}, "agreement": "A method is within 0.01 of zero, so the sign is unsure. They span 0.041, or 267% of their mean size.", "sites": [{"height_ang": -0.67, "segregation_energy_eV": {"r2SCAN": 0.009, "PBEsol": -0.032, "RPBE": 0.005}, "r2SCAN": {"without_the_guest": {"neighbours_ang": "1 Ta at 2.810, 2 Ta at 2.856, 2 Ta at 2.862, 1 Ta at 2.909, 4 Ta at 3.054, 1 Ta at 3.258, 2 Ta at 3.385", "bader_charge_e": 0.02}, "neighbours_ang": "3 Ta at 2.748, 2 Ta at 2.781, 1 Ta at 2.790, 2 Ta at 3.074, 2 Ta at 3.092, 1 Ta at 3.169, 2 Ta at 3.368", "move_off_the_site_ang": 0.12, "bader_charge_e": -0.91, "segregation_on_the_coarser_mesh_eV": 0.033}}, {"height_ang": -2.08, "segregation_energy_eV": {"r2SCAN": 0.012, "PBEsol": -0.01, "RPBE": -0.002}, "r2SCAN": {"without_the_guest": {"neighbours_ang": "1 Ta at 2.810, 1 Ta at 2.824, 2 Ta at 2.843, 2 Ta at 2.856, 2 Ta at 2.862, 1 Ta at 3.281, 2 Ta at 3.289, 2 Ta at 3.385", "bader_charge_e": -0.04}, "neighbours_ang": "1 Ta at 2.704, 2 Ta at 2.728, 1 Ta at 2.746, 1 Ta at 2.804, 1 Ta at 2.814, 2 Ta at 2.898, 1 Ta at 3.142, 2 Ta at 3.299, 2 Ta at 3.392", "move_off_the_site_ang": 0.16, "bader_charge_e": -0.96, "segregation_on_the_coarser_mesh_eV": 0.031}}, {"height_ang": -3.38, "segregation_energy_eV": {"r2SCAN": 0.112}, "r2SCAN": {"without_the_guest": {"neighbours_ang": "2 Ta at 2.843, 3 Ta at 2.862, 2 Ta at 2.868, 1 Ta at 2.909, 1 Ta at 3.258, 2 Ta at 3.289, 2 Ta at 3.301, 1 Ta at 3.318", "bader_charge_e": 0.02}, "neighbours_ang": "1 Ta at 2.800, 3 Ta at 2.814, 2 Ta at 2.825, 1 Ta at 2.836, 1 Ta at 2.863, 1 Ta at 3.267, 2 Ta at 3.286, 1 Ta at 3.306, 2 Ta at 3.323", "move_off_the_site_ang": 0.02, "bader_charge_e": -0.91, "segregation_on_the_coarser_mesh_eV": 0.121}}, {"height_ang": -7.44, "segregation_energy_eV": {"r2SCAN": -0.02}, "r2SCAN": {"without_the_guest": {"neighbours_ang": "7 Ta at 2.862, 1 Ta at 2.866, 3 Ta at 3.302, 3 Ta at 3.309", "bader_charge_e": 0.0}, "neighbours_ang": "1 Ta at 2.807, 1 Ta at 2.812, 5 Ta at 2.819, 1 Ta at 2.827, 1 Ta at 3.300, 1 Ta at 3.305, 4 Ta at 3.326", "move_off_the_site_ang": 0.0, "bader_charge_e": -0.93, "segregation_on_the_coarser_mesh_eV": -0.019}}, {"height_ang": -8.79, "role": "the reference", "stands_at_eV": 0.0, "r2SCAN": {"without_the_guest": {"neighbours_ang": "8 Ta at 2.862, 6 Ta at 3.307", "bader_charge_e": 0.0}, "neighbours_ang": "2 Ta at 2.809, 4 Ta at 2.821, 2 Ta at 2.827, 2 Ta at 3.300, 4 Ta at 3.327", "move_off_the_site_ang": 0.0, "bader_charge_e": -0.93}}], "relaxation_volume_at_the_reference_from_the_cell's_pressure_r2SCAN_ang3": -7.2, "clean_fault_r2SCAN": {"energy_mJ_per_m2": 255, "expansion_along_the_normal_ang": 0.04, "volume_for_each_site_ang3": 18.09}, "perfect_crystal_r2SCAN": {"space_group": "Im-3m (229)", "unstrained_cell_to_which_the_indices_refer": {"a_ang": 3.305, "b_ang": 3.305, "c_ang": 3.305, "alpha": 90.0, "beta": 90.0, "gamma": 90.0}, "bulk_modulus_at_fixed_shape_and_sites_GPa": 200}, "structures_r2SCAN": {"about": "The atoms are those nearest the guest, in Å from it, with z along the fault's normal.", "cell_ang": [[0.0, -9.348, 0.0], [8.587, 4.674, 0.0], [0.0, 0.0, 35.15]], "at_a_height_of_-0.67_ang": ["Ni 0.000 0.000 0.000", "Ta -1.031 0.000 -2.546", "Ta 0.834 -2.297 -1.257", "Ta 0.834 2.297 -1.257", "Ta -2.778 0.000 0.104", "Ta -0.495 0.000 2.738", "Ta 2.786 0.000 0.145", "Ta -1.415 2.325 1.430", "Ta -1.415 -2.325 1.430", "Ta 1.447 -2.307 1.464", "Ta 1.447 2.307 1.464", "Ta 1.839 0.000 -2.581", "Ta -2.017 2.371 -1.287", "Ta -2.017 -2.371 -1.287", "Ta 2.350 0.000 2.913", "Ta -3.383 0.000 2.829", "Ta 3.703 -2.316 -1.250", "Ta 3.703 2.316 -1.250", "Ta -0.074 -2.334 -3.909", "Ta -0.074 2.334 -3.909", "Ta -3.902 0.000 -2.560", "Ta 0.011 4.674 0.137", "Ta 0.398 -2.320 4.137", "Ta 0.398 2.320 4.137", "Ta -4.272 2.338 1.470", "Ta -4.272 -2.337 1.470"], "at_the_reference": ["Ni 0.000 0.000 0.000", "Ta 0.949 0.000 2.644", "Ta -0.949 0.000 -2.644", "Ta 0.936 -2.309 -1.323", "Ta -0.936 2.309 1.323", "Ta 0.936 2.309 -1.323", "Ta -0.936 -2.309 1.323", "Ta 2.827 0.000 -0.002", "Ta -2.827 0.000 0.002", "Ta 1.902 0.000 -2.697", "Ta -1.902 0.000 2.697", "Ta 1.929 -2.352 1.347", "Ta -1.929 2.352 -1.347", "Ta 1.929 2.352 1.347", "Ta -1.929 -2.352 -1.347", "Ta 0.010 -2.333 4.013", "Ta -0.010 -2.333 -4.013", "Ta 0.010 2.333 4.013", "Ta -0.010 2.333 -4.013", "Ta -3.801 2.339 1.333", "Ta 3.814 0.000 2.674", "Ta 3.801 -2.339 -1.333", "Ta -3.801 -2.339 1.333", "Ta -3.814 0.000 -2.674", "Ta 3.801 2.339 -1.333", "Ta 0.000 -4.674 0.000"]}, "run_times": ["r²SCAN relaxation of the perfect crystal, in the DFT code (1 atoms): 18 s on 8 vCPUs (AMD EPYC).", "a search of a boundary's structures on the learned potential PET-MAD (26 atoms): 58 s on 16 vCPUs (AMD EPYC).", "r²SCAN relaxation of a fault, with single points of it and of the perfect crystal, in the DFT code, in which at least one calculation stopped for want of memory (26 atoms): 2,275 s on 16 vCPUs (AMD EPYC).", "a search of a guest's sites and forms on the learned potential PET-MAD (156 atoms): 49 s on 16 vCPUs (AMD EPYC).", "r²SCAN runs of the wide cell without a guest, in the DFT code, 2 runs (156 atoms): 631 to 1,662 s each on 16 vCPUs (AMD EPYC, Intel Xeon).", "r²SCAN relaxation and single point of a guest at one site, in the DFT code, 5 runs (156 atoms): 3,224 to 10,206 s each on 32 vCPUs (AMD EPYC, Intel Xeon).", "PBEsol search for the perfect crystal's volume, in the DFT code (1 atoms): 7 s on 8 vCPUs (AMD EPYC).", "PBEsol single points on r²SCAN's structures, in the DFT code, 2 runs (156 atoms): 2,715 to 3,226 s each on 16 vCPUs (Intel Xeon 6975P-C).", "PBEsol single points on r²SCAN's structures, in the DFT code (156 atoms): 50 s on one H100.", "RPBE search for the perfect crystal's volume, in the DFT code (1 atoms): 6 s on 8 vCPUs (AMD EPYC).", "RPBE single points on r²SCAN's structures, in the DFT code (156 atoms): 2,915 s on 16 vCPUs (Intel Xeon 6975P-C).", "RPBE single points on r²SCAN's structures, in the DFT code, 2 runs (156 atoms): 49 to 51 s each on one H100."]}